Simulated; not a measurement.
{"formula": "AgAuS2", "space_group": "P2_1/c", "property": "Bader charges", "method": {"name": "r²SCAN, with Bader's analysis of the density", "program": "our DFT code", "known_error": "In our tests on over 100 crystals, our DFT code's and VASP's mean charges of an element differed by 0.01 e in the median, and by about 0.3 e at most, in perchlorates, where our DFT code's match a calculation with all the electrons."}, "notes": ["A Bader charge is not an oxidation state: in a salt it's usually smaller, and in an alloy it also counts how the atoms share the space.", "Our own script averages the atoms' charges, and gives any maximum of the density on a bond between two like atoms of a non-metal or metalloid to those atoms.", "The values leave out spin–orbit coupling.", "The remaining notes are on the crystal's structure and ground state.", "r²SCAN puts Cu's and Ag's filled d levels too high, so such a compound's gap is typically 0.6 to 1.1 eV too narrow, and can close."], "structure": {"cell": {"a": 6.17, "b": 8.838, "c": 6.444, "beta": 109.27}, "sites": [["Ag", "4e", 0.2166, 0.1134, -0.0016], ["Au", "4e", 0.2803, 0.6333, 0.979], ["S", "4e", 0.0589, 0.6955, 0.2105], ["S", "4e", 0.4965, 0.0467, 0.7359]], "relaxed_in": "r²SCAN", "starting_structure": "a guess, made by putting other elements into another crystal's structure, and relaxing or resizing it with learned potentials"}, "values": {"mean_charges_e": {"Ag": 0.46, "Au": 0.41, "S": -0.43}, "mean_basin_volumes_Å3": {"Ag": 20.4, "Au": 20.5, "S": 21.0}}, "ground_state": {"method": "r²SCAN", "program": "our DFT code", "energy_above_hull_meV_per_atom": 0, "magnetic_order": "none"}, "run_times": {"this_property": ["Our DFT code, r²SCAN single point with Bader charges (16 atoms, 120 k-points): 14 s on 16 vCPUs (AMD EPYC)."]}}